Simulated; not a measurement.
{"material": "amorphous Ge₂₆Si₇Se₆₇", "family": "chalcogenide glasses", "design": {"Ge": 26, "As": 0, "Sb": 0, "Si": 7, "Ga": 0, "chalcogens": {"Se": 100}}, "nominal_atomic_percent": {"Ge": 26, "Si": 7, "Se": 67.0}, "method": "One small cell of this glass, which a learned potential quenched from the melt. r²SCAN-D3 in the DFT code relaxed the atoms without spin, in a cell whose volume the potential had set, and HSE06 was run on the result. A gap lies between a cell's highest filled and lowest empty levels at Γ. The gap without tail states leaves about four orbitals per hundred atoms out of each band. The formation energy is from the elements' crystals, with no correction. The quench is many orders of magnitude faster than any real melt's, and the glass has no hydrogen or pores, so a deposited film may be denser or lighter. This composition may crystallise or unmix when it is really melted. In tests r²SCAN-D3 lowered the potential's resting cells by 20 to 75 meV/atom, so the potential's structures are approximate.", "check_against_measurements": "None of these values has been checked against measurements.", "atoms_in_the_cell": {"Ge": 21, "Se": 54, "Si": 5}, "shows_crystalline_order": false, "formation_energy_ev_per_atom": -0.235, "r2scan_gap_ev": 1.519, "r2scan_gap_without_tail_states_ev": 1.994, "hse06_gap_ev": 2.137, "hse06_gap_without_tail_states_ev": 2.591, "relaxation": {"converged": true, "steps": 9, "energy_change_ev": -0.853, "largest_force_left_ev_per_angstrom": 0.042}, "structure_from_the_learned_potential": {"cubic_cell_side_angstrom": 13.782, "positions_angstrom": {"Ge": [[7.974, 3.28, 6.581], [11.525, 0.072, 11.282], [0.057, 10.653, 4.408], [11.488, 8.02, 3.4], [9.87, 1.728, 4.216], [5.905, 10.304, 3.784], [11.76, 6.501, 0.703], [12.927, 0.179, 3.338], [9.072, 6.09, 8.516], [5.748, 0.474, 7.965], [1.736, 9.902, 7.79], [7.22, 1.205, 1.304], [6.097, 4.016, 1.478], [10.874, 1.378, 0.738], [10.263, 6.637, 11.311], [5.472, 9.537, 0.424], [2.141, 12.757, 2.422], [2.3, 0.217, 8.334], [2.246, 6.542, 9.496], [4.49, 12.726, 0.444], [13.006, 12.09, 9.244]], "Se": [[12.684, 13.488, 1.037], [2.073, 10.949, 5.659], [6.744, 5.996, 2.558], [9.995, 0.478, 6.246], [4.188, 10.876, 12.788], [7.186, 10.538, 1.645], [10.409, 6.922, 6.729], [9.658, 6.033, 13.498], [0.096, 13.596, 7.62], [2.281, 2.608, 8.1], [2.45, 3.134, 11.84], [2.442, 0.09, 0.345], [7.917, 3.202, 0.234], [4.486, 12.389, 2.851], [13.541, 5.358, 13.383], [8.735, 3.786, 4.386], [9.719, 0.089, 12.729], [12.084, 8.163, 11.392], [0.927, 10.731, 2.182], [9.116, 0.181, 2.462], [9.228, 8.712, 3.807], [7.076, 5.17, 7.668], [1.969, 7.841, 11.472], [0.2, 5.35, 9.65], [10.755, 12.861, 9.27], [7.102, 12.174, 4.943], [6.36, 7.754, 12.959], [2.754, 12.751, 10.312], [6.985, 8.925, 6.826], [3.923, 13.296, 6.782], [6.219, 1.79, 6.079], [5.532, 2.104, 2.712], [2.372, 7.63, 7.389], [13.026, 8.518, 5.115], [1.383, 0.466, 4.052], [12.101, 2.376, 3.748], [12.09, 8.798, 1.241], [4.289, 5.306, 9.667], [9.932, 10.679, 6.946], [10.46, 4.727, 9.896], [6.405, 13.687, 13.286], [13.266, 12.253, 11.619], [11.585, 5.693, 2.922], [4.304, 4.818, 0.181], [7.219, 12.478, 8.671], [12.01, 12.183, 4.646], [3.382, 10.659, 9.382], [12.544, 2.231, 10.985], [13.239, 9.868, 8.473], [9.734, 2.282, 7.802], [5.463, 1.759, 9.993], [0.961, 1.367, 11.368], [8.522, 7.735, 10.133], [3.93, 8.31, 1.785]], "Si": [[9.156, 8.722, 6.082], [7.671, 11.133, 6.853], [0.019, 6.662, 11.51], [3.619, 3.125, 9.834], [5.316, 6.714, 0.93]]}}, "structure_relaxed_by_dft": {"cubic_cell_side_angstrom": 13.782, "positions_angstrom": {"Ge": [[8.092, 3.322, 6.702], [11.608, 0.031, 11.236], [0.204, 10.59, 4.288], [11.559, 8.038, 3.27], [9.915, 1.77, 4.289], [5.774, 10.284, 3.903], [11.617, 6.593, 0.61], [13.018, 0.133, 3.368], [9.083, 6.275, 8.6], [5.695, 0.497, 7.922], [1.813, 9.788, 7.728], [7.33, 1.299, 1.315], [6.083, 4.005, 1.656], [11.023, 1.573, 0.749], [9.999, 6.914, 11.408], [5.328, 9.414, 0.514], [2.256, 12.858, 2.392], [2.262, 0.125, 8.199], [2.162, 6.478, 9.5], [4.639, 12.765, 0.428], [13.036, 11.982, 9.254]], "Se": [[12.68, 13.545, 1.088], [2.187, 10.763, 5.575], [6.529, 6.043, 2.733], [9.71, 0.442, 6.258], [4.235, 10.902, 12.84], [7.091, 10.26, 1.774], [10.564, 7.03, 6.917], [9.363, 6.512, 13.618], [0.029, 13.501, 7.596], [2.232, 2.516, 8.033], [2.378, 3.087, 11.752], [2.659, 0.267, 0.376], [7.942, 3.332, 0.317], [4.589, 12.45, 2.818], [13.156, 5.306, 13.131], [8.875, 3.863, 4.494], [9.872, 0.24, 12.731], [11.927, 8.314, 11.302], [1.062, 10.845, 2.059], [9.281, 0.324, 2.417], [9.378, 8.78, 3.85], [7.168, 5.223, 7.728], [1.789, 7.779, 11.459], [0.031, 5.436, 9.47], [10.744, 12.617, 9.385], [7.169, 12.144, 4.868], [5.912, 7.533, 12.997], [2.71, 12.541, 10.12], [7.064, 8.928, 6.727], [3.944, 13.328, 6.619], [6.249, 1.97, 6.177], [5.629, 1.978, 2.781], [2.604, 7.574, 7.43], [13.324, 8.391, 4.796], [1.48, 0.514, 4.052], [12.198, 2.268, 3.989], [12.052, 8.879, 1.103], [4.207, 5.218, 9.585], [9.957, 10.739, 7.027], [10.314, 4.924, 10.114], [6.687, 13.549, 13.413], [13.399, 12.25, 11.607], [11.552, 5.705, 2.792], [4.081, 4.644, 0.563], [7.143, 12.483, 8.656], [12.144, 12.049, 4.602], [3.578, 10.622, 9.079], [12.693, 2.096, 10.72], [13.38, 9.745, 8.521], [9.91, 2.226, 7.769], [5.344, 1.625, 10.027], [1.001, 1.19, 11.505], [8.337, 7.964, 10.086], [3.675, 8.314, 1.878]], "Si": [[9.295, 8.757, 6.128], [7.709, 11.19, 6.82], [13.547, 6.707, 11.362], [3.536, 3.039, 9.775], [4.996, 6.638, 1.113]]}}, "run_times": ["a learned potential's quench at 0.5 K/ps in LAMMPS, 4 melts to a run, 4 runs (400 atoms): 5,730 to 5,756 s each on 4 vCPUs (AMD EPYC).", "a learned potential's quench of 6 small cells in LAMMPS (81 atoms): 237 s on 4 vCPUs (Intel Xeon).", "r²SCAN-D3 relaxation, 6 runs (80 to 81 atoms): 68 to 329 s each on 16 vCPUs (AMD EPYC, Intel Xeon).", "r²SCAN-D3 single point, 6 runs (80 to 81 atoms): 10 to 36 s each on 16 vCPUs (AMD EPYC, Intel Xeon).", "HSE06 single point, 6 runs (80 to 81 atoms): 28 to 50 s each on 16 vCPUs (AMD EPYC)."]}